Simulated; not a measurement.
{"material": "amorphous Al₄₇Si₄₀Sr₁₃ oxynitride with 18% N", "family": "silicate, aluminate and oxynitride glasses", "design": {"Al": 47, "Mg": 0, "Sr": 13, "La": 0, "Y": 0, "Sc": 0, "Ta": 0, "Ti": 0, "nitrogen": 18}, "nominal_atomic_percent": {"Al": 18.8, "Si": 16.0, "Sr": 5.2, "O": 49.2, "N": 10.8}, "method": "One small cell of this glass, which a learned potential quenched from the melt. r²SCAN in the DFT code relaxed the atoms without spin, in a cell whose volume the potential had set, and HSE06 was run on the result. A gap lies between a cell's highest filled and lowest empty levels at Γ, so tail and defect states count. The formation energy is from the elements' crystals and O₂ and N₂ molecules, with no correction. The quench is many orders of magnitude faster than any real melt's, and the glass has no hydrogen or pores, so a deposited film may be denser or lighter. This composition may crystallise, unmix or lose nitrogen when it is really melted.", "check_against_measurements": "None of these values has been checked against measurements.", "atoms_in_the_cell": {"Al": 15, "N": 9, "O": 40, "Si": 13, "Sr": 5}, "shows_crystalline_order": false, "formation_energy_ev_per_atom": -2.719, "r2scan_gap_ev": 3.514, "hse06_gap_ev": 4.448, "relaxation": {"converged": true, "steps": 7, "energy_change_ev": -0.111, "largest_force_left_ev_per_angstrom": 0.05}, "structure_from_the_learned_potential": {"cubic_cell_side_angstrom": 10.254, "positions_angstrom": {"Al": [[2.457, 1.958, 8.604], [4.368, 0.506, 6.368], [0.305, 1.179, 10.078], [5.817, 9.86, 3.589], [7.178, 4.913, 1.366], [8.687, 8.95, 9.796], [6.629, 5.892, 6.699], [0.009, 5.008, 1.275], [9.199, 7.787, 2.416], [7.502, 1.628, 9.644], [5.595, 9.978, 9.338], [0.115, 8.972, 4.486], [9.447, 6.395, 5.458], [1.193, 0.989, 5.872], [3.048, 6.431, 4.364]], "N": [[5.881, 8.12, 2.838], [0.143, 9.646, 9.861], [0.974, 1.505, 1.499], [1.507, 5.42, 7.741], [0.042, 3.752, 2.629], [3.8, 2.326, 1.754], [4.342, 9.961, 4.698], [5.246, 8.393, 10.214], [8.0, 8.14, 1.012]], "O": [[8.348, 6.096, 6.78], [1.503, 4.908, 0.208], [5.868, 6.631, 8.112], [0.651, 0.058, 7.26], [8.981, 7.648, 4.275], [6.291, 6.924, 5.314], [1.701, 9.912, 4.75], [2.918, 10.065, 2.264], [9.649, 0.273, 5.19], [7.466, 2.579, 8.155], [8.764, 1.609, 3.129], [5.768, 1.378, 10.155], [7.193, 10.215, 4.646], [0.624, 7.45, 5.86], [2.827, 1.398, 6.888], [2.713, 7.889, 3.492], [5.397, 1.933, 6.364], [6.018, 0.854, 2.398], [10.037, 4.82, 5.126], [3.213, 3.591, 8.741], [3.642, 6.079, 9.613], [0.092, 9.077, 2.742], [6.198, 3.448, 1.388], [9.208, 8.312, 8.148], [5.991, 6.163, 0.596], [6.186, 4.244, 6.505], [8.917, 1.904, 0.496], [8.685, 4.78, 0.473], [2.77, 0.846, 9.971], [0.112, 6.617, 1.843], [1.199, 2.605, 5.038], [7.93, 2.316, 5.592], [5.109, 9.874, 7.685], [4.588, 5.831, 3.731], [1.721, 8.076, 8.141], [7.125, 5.721, 2.944], [7.455, 10.133, 9.189], [0.741, 2.308, 8.801], [3.122, 6.683, 6.086], [2.181, 4.885, 4.014]], "Si": [[5.122, 6.825, 9.511], [1.763, 6.893, 6.979], [3.0, 9.483, 3.825], [6.753, 2.726, 6.664], [6.024, 6.654, 3.728], [0.42, 9.109, 8.269], [9.831, 2.214, 2.071], [6.356, 7.89, 1.228], [2.402, 5.0, 9.078], [2.63, 1.216, 1.374], [5.405, 1.994, 1.463], [8.358, 1.079, 4.594], [0.769, 3.97, 4.175]], "Sr": [[1.774, 8.224, 1.019], [3.538, 3.821, 6.148], [7.275, 8.838, 6.699], [3.694, 4.676, 1.729], [9.515, 4.293, 8.253]]}}, "structure_relaxed_by_dft": {"cubic_cell_side_angstrom": 10.254, "positions_angstrom": {"Al": [[2.442, 1.937, 8.616], [4.366, 0.495, 6.378], [0.298, 1.158, 10.101], [5.815, 9.857, 3.562], [7.182, 4.898, 1.378], [8.673, 8.947, 9.784], [6.65, 5.877, 6.695], [10.251, 5.033, 1.264], [9.212, 7.802, 2.416], [7.5, 1.639, 9.675], [5.593, 9.978, 9.329], [0.124, 8.978, 4.462], [9.428, 6.405, 5.441], [1.172, 0.994, 5.861], [3.042, 6.452, 4.377]], "N": [[5.883, 8.101, 2.84], [0.123, 9.641, 9.845], [0.984, 1.483, 1.512], [1.545, 5.425, 7.727], [0.065, 3.764, 2.61], [3.807, 2.352, 1.738], [4.36, 9.971, 4.7], [5.293, 8.383, 10.196], [8.014, 8.129, 1.015]], "O": [[8.36, 6.098, 6.791], [1.483, 4.892, 0.188], [5.876, 6.555, 8.132], [0.646, 0.088, 7.263], [8.987, 7.672, 4.269], [6.29, 6.91, 5.315], [1.708, 9.909, 4.756], [2.962, 10.092, 2.284], [9.648, 0.264, 5.183], [7.481, 2.593, 8.181], [8.774, 1.63, 3.142], [5.747, 1.388, 10.126], [7.198, 10.214, 4.609], [0.627, 7.423, 5.84], [2.826, 1.401, 6.887], [2.713, 7.903, 3.486], [5.405, 1.918, 6.4], [6.016, 0.82, 2.335], [9.99, 4.817, 5.119], [3.193, 3.569, 8.746], [3.661, 6.044, 9.63], [0.093, 9.097, 2.727], [6.255, 3.41, 1.372], [9.176, 8.35, 8.11], [5.995, 6.161, 0.632], [6.214, 4.229, 6.494], [8.935, 1.909, 0.516], [8.681, 4.808, 0.461], [2.778, 0.829, 9.986], [0.133, 6.632, 1.848], [1.17, 2.615, 5.033], [7.938, 2.274, 5.629], [5.104, 9.843, 7.681], [4.57, 5.818, 3.736], [1.686, 8.096, 8.12], [7.113, 5.685, 2.964], [7.452, 10.148, 9.195], [0.734, 2.297, 8.834], [3.136, 6.735, 6.09], [2.154, 4.902, 4.05]], "Si": [[5.141, 6.796, 9.532], [1.766, 6.91, 6.97], [3.013, 9.49, 3.837], [6.762, 2.713, 6.69], [6.013, 6.634, 3.73], [0.387, 9.129, 8.243], [9.845, 2.214, 2.073], [6.375, 7.882, 1.228], [2.407, 4.985, 9.082], [2.643, 1.222, 1.379], [5.407, 2.0, 1.439], [8.364, 1.073, 4.593], [0.74, 3.983, 4.181]], "Sr": [[1.744, 8.324, 1.032], [3.544, 3.828, 6.167], [7.269, 8.853, 6.656], [3.588, 4.673, 1.767], [9.534, 4.302, 8.221]]}}, "run_times": ["a learned potential's quench at 7 K/ps in LAMMPS, 4 melts to a run, 4 runs (398 to 400 atoms): 3,796 to 3,887 s each on 4 vCPUs (AMD EPYC).", "a learned potential's quench of 6 small cells in LAMMPS (80 atoms): 242 s on 4 vCPUs (AMD EPYC).", "r²SCAN relaxation, 6 runs (78 to 82 atoms): 21 to 42 s each on 16 vCPUs (AMD EPYC, Intel Xeon).", "r²SCAN single point, 6 runs (78 to 82 atoms): 5 to 13 s each on 16 vCPUs (AMD EPYC, Intel Xeon).", "HSE06 single point, 6 runs (78 to 82 atoms): 12 to 54 s each on 16 vCPUs (AMD EPYC, Intel Xeon)."]}